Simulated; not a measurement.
{"step": "cyclo[C(CH2CH3)CH2CH2CH2CH2]* → cyclo[C(CH2CH3)CH2CH2CH2CH]* + H*", "face": "δ-Ni₂Si(100)", "method": "r²SCAN+rVV10 single points in two plane-wave PAW programs, our DFT code and VASP 6.6.1 (at 600 eV, mostly on its GW or hard potentials, with real-space projectors and from a rough start in RPBE), on a saddle and the minima on its two sides, as rev-vdW-DF2 made them from a learned potential's path. They share the slab of 72 atoms, the k-mesh and the smearing. Both values are without spin, so that they can be compared. rev-vdW-DF2 found no moment at the saddle, though r²SCAN may have a lower, magnetic state. The minima needn't be the lowest states of the reactants and products, and a star marks what is adsorbed. This tests the programs, and says nothing of the functional's own error.", "bonded": {"before": "C to 1 Ni (×2); H to 1 Ni", "top": "C to 1 Ni (×2); H to 1 Ni", "after": "C to 1 Ni (×2); H to 2 Ni"}, "top_above_the_minimum_before_it_eV": {"our DFT code": 0.018, "VASP": 0.019, "difference": "0.001 eV, of values near zero"}, "top_above_the_minimum_after_it_eV": {"our DFT code": 0.17, "VASP": 0.167, "difference": "0.003 eV, 1.8% of their mean size"}, "run_times": ["r²SCAN+rVV10 single point on a slab in our DFT code, with a search for lower electronic states, 3 runs (92 atoms): 131 to 240 s each on 16 vCPUs (AMD EPYC, Intel Xeon)."]}